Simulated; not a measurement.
{"material": "Pmmn Ag₃Sn(100) on C2/c ZnSiO₃(100)", "family": "metals on semiconductors and insulators", "design": {"substrate": "ZnSiO3", "film": "Ag3Sn", "fit": 1}, "method": "One abrupt interface between two stoichiometric slabs in vacuum, at 0 K, with the film strained to the substrate. Indices are on the axes of each space group's standard setting. Each crystal was relaxed beforehand in r²SCAN+rVV10 in VASP. The learned potential PET-MAD ranked its faces and endings, and with D3 chose the arrangement, and but for magnetic metals and some other magnets set the film's thinning and inner displacements and each slab's far face, which DFT holds as they are. r²SCAN+rVV10 in our DFT code (PAW, 480 eV, dipole correction) relaxed up to 6 Å on each side of the interface, and the same atoms of each slab alone, for up to three pairs of endings. The values are those of the pair with the highest work of separation less the cost of its two cuts, which is the potential's less what the bare slabs gain in DFT. That pair's bare substrate is then looked up in a table, made once beforehand, of the slabs that this library's calculations relaxed for the same cut of that face. The lowest in the same cell and on the same k-mesh is taken, unless one on another mesh, or in a smaller cell that tiles this one, is clearly lower. Any with more paired anions is passed over. The table's slab is run as it stands, in this cell and on this k-mesh, and here it's 0.21 J/m² lower than the search's own. So the work of separation, the substrate's bare levels and the dipole are that slab's. The bare film is the search's own, and may not be its lowest. The field that carries the joined cell's band edges to the interface is still fitted with the search's own slab. Band edges are those of the unstrained bulk crystals in HSE06, plus any spin–orbit shift, lined up by the atoms' potentials in each slab's middle, and followed to the interface along any field there. The spin–orbit shifts of ZnSiO₃ are from r²SCAN in VASP.", "check_against_measurements": {"summary": "The barriers were compared with published measurements on 249 pairs, whatever face was measured and with a pair's two barriers related by its measured gap, and were 0.45 eV off for electrons and 0.53 for holes (root mean square), with the largest misses on wide gaps. Their differences between two substrates under one metal beat predicting none, though for electrons only narrowly without the gaps of over 5 eV, but those between two metals on one substrate didn't: they were 0.44 eV off against 0.38, though 70% of those measured at 0.2 eV or more had the right sign. The works were compared with those of 62 pairs, mostly from liquid drops on ceramics or glass and then raised by 28% (the median by which the solid metals' calculated surface energies exceed their liquids' measured surface tensions), and were 0.76 J/m² too high on average, most of all on nitrides, SiC and diamond, and their differences were worse than predicting none (1.04 against 0.54 J/m²). The dipole is unchecked. Where two metals' barriers were calculated to differ by 0.65 eV or more, the measured difference was typically a third of that, so a ranking of metals is the calculation's, and may not hold in real contacts. The 25 electron barriers that were calculated at 0.6 eV or less, with 1.5 eV or more for holes, were 0.5 eV too low on average. About a fifth of the library was added after this comparison: most of its magnets, ordered alloys and semimetals, every crystal of over 24 atoms, and those with Pr, Nd or a noble gas. Eleven electron barriers with those metals, seven of them Cr's, were then 0.77 eV off, or 0.43 without Cr on BN, which was 2.2 eV too low. Three more were stopped unfinished.", "properties": {"electron barrier": {"bar": "missed, with an error in a change of substrate of 0.63 eV, against a bar of 0.40 and 1.31 for predicting no change", "least_change_taken_as_resolved": "0.65 eV"}, "hole barrier": {"bar": "missed, with an error in a change of substrate of 0.80 eV, against a bar of 0.40 and 1.71 for predicting no change", "least_change_taken_as_resolved": "0.8 eV"}}, "failed": {"a barrier's change between two metals on one substrate": "an error of 0.44 eV, against a bar of 0.40 and 0.38 for predicting no change", "work of separation": "an error in a change of 1.04 J/m², against a bar of 0.45 and 0.54 for predicting no change"}}, "known_limit": "Against measurements of liquid metals on crystals with a gap, this method's works of separation did worse than predicting no change. They are those of ideal, clean faces, and can be many times the measured ones, above all on diamond, SiC and nitrides.", "warnings": ["Nothing tests how far the two crystals would react in time, or whether this interface could be grown. Other faces, endings or oxygen contents can give very different values."], "caution": "Some of these results are doubtful; see the notes after them.", "substrate": {"formula": "ZnSiO3", "space_group": "C2/c", "lattice_lengths_A": [9.714, 9.108, 5.284], "face": "(100)", "cells_in_the_ending": 1, "outer_planes_before_relaxing": "Zn₂, O₆ at 1.2 Å, Si₂ at 1.8 Å, Si₂ at 2.8 Å (the cut goes through a plane of Zn₄, and leaves it partly filled, with Zn₂)", "on_the_relaxed_bare_face": "each element's outermost atom lies at a depth of 0.0 Å for Zn, 0.3 Å for O and 1.0 Å for Si", "hse06_gap_eV": 5.55, "r2scan_rvv10_gap_without_spin_orbit_coupling_eV": 4.15, "spin_orbit_coupling_included": true, "bare_ionisation_energy_eV": 7.52, "bare_electron_affinity_eV": 1.97}, "film": {"formula": "Ag3Sn", "space_group": "Pmmn", "lattice_lengths_A": [4.764, 6.022, 5.165], "face": "(100)", "cells_in_the_ending": 1, "outer_planes_before_relaxing": "Ag₃Sn, Ag₃Sn at 2.4 Å", "on_the_relaxed_bare_face": "each element's outermost atom lies at a depth of 0.0 Å for Sn and 0.2 Å for Ag", "note": "The lattice lengths are the unstrained crystal's, and the bare levels the strained film's.", "bare_work_function_eV": 4.55}, "fit": "3 cells of Ag₃Sn(100) on 2 of ZnSiO₃(100), with [001] along [001], in 96.3 Å² and 220 atoms; the film is strained by +2.3% and +0.8% in the plane and −1.4% along its normal", "values": {"electron_barrier_eV": 2.33, "hole_barrier_eV": 3.22, "work_of_separation_J_per_m2": 0.76, "shortest_distance_across_A": 2.18, "interface_dipole_eV": 0.26}, "standard_errors": {}, "definitions": {"electron_barrier_eV": "The substrate's conduction edge less the Fermi level.", "hole_barrier_eV": "The Fermi level less the substrate's valence edge.", "work_of_separation_J_per_m2": "The energy to part the interface into two relaxed slabs, with the film still strained.", "shortest_distance_across_A": "The shortest distance between an atom of the substrate and one of the film.", "interface_dipole_eV": "How far joining raises the film's levels against the substrate's, from where a common vacuum level puts them."}, "search": ["the learned potential PET-MAD, with D3's dispersion, relaxed 32 placings, and has a work of separation of 1.04 J/m² for this one, against its own bare slabs", "ZnSiO₃ ends, before relaxing and in one cell of its face, in Zn₂, O₆ at 1.2 Å, Si₂ at 1.8 Å, Si₂ at 2.8 Å (the cut goes through a plane of Zn₄, and leaves it partly filled, with Zn₂)", "Ag₃Sn ends, before relaxing and in one cell of its face, in Ag₃Sn, Ag₃Sn at 2.4 Å"], "other_endings": [], "bonding": "shortest distance across 2.18 Å (Sn–O, the film's atom first); contacts within 1.17 times their covalent radii and 0.7 Å of both atoms' shortest: Sn–O 2.1 per nm² at 2.18–2.26 Å, Ag–Zn 10.4 per nm² at 2.57–2.88 Å, Sn–Zn 1.0 per nm² at 2.85 Å", "structure": {"cell_A": [[5.284, 0.0, 0.0], [0.0, 18.217, 0.0], [0.0, 0.0, 43.2]], "symbols": "Zn Zn O O O O O O Si Si Si Si O O O O O O Zn Zn Zn Zn O O O O O O Si Si Si Si O O O O O O Zn Zn Zn Zn O O O O O O Si Si Si Si O O O O O O Zn Zn Zn Zn O O O O O O Si Si Si Si O O O O O O Zn Zn Zn Zn O O O O O O Si Si Si Si O O O O O O Zn Zn Zn Zn O O O O O O Si Si Si Si O O O O O O Zn Zn Zn Zn O O O O O O Si Si Si Si O O O O O O Zn Zn Zn Zn O O O O O O Si Si Si Si O O O O O O Zn Zn Ag Ag Ag Sn Ag Ag Ag Sn Ag Ag Ag Sn Ag Ag Ag Sn Ag Ag Ag Sn Ag Ag Ag Sn Ag Ag Ag Sn Ag Ag Ag Sn Ag Ag Ag Sn Ag Ag Ag Sn Ag Ag Ag Sn Ag Ag Ag Sn Ag Ag Ag Sn Ag Ag Ag Sn Ag Ag Ag Sn", "substrate_atoms": 160, "positions_from_the_learned_potential_A": [[5.17, 0.92, 7.26], [0.04, 6.56, 7.59], [0.85, 2.44, 7.59], [3.46, 6.56, 7.55], [3.38, 0.82, 7.74], [0.7, 8.33, 7.79], [4.05, 4.09, 7.88], [1.33, 5.0, 7.84], [0.3, 3.71, 8.32], [2.95, 5.25, 8.29], [3.31, 0.79, 9.32], [0.71, 8.4, 9.43], [4.83, 0.36, 9.88], [2.2, 8.81, 9.9], [0.36, 3.78, 9.96], [2.96, 5.3, 9.93], [2.93, 2.17, 10.08], [0.28, 6.93, 9.99], [1.37, 5.46, 11.13], [4.0, 3.56, 11.09], [1.35, 2.39, 11.09], [3.98, 6.66, 11.06], [2.46, 6.9, 12.21], [5.1, 2.2, 12.21], [4.99, 5.33, 12.22], [2.35, 3.78, 12.22], [0.68, 8.85, 12.39], [3.32, 0.26, 12.39], [2.15, 8.33, 12.89], [4.79, 0.77, 12.89], [4.99, 5.33, 13.86], [2.35, 3.78, 13.86], [1.17, 4.81, 14.35], [3.81, 4.3, 14.35], [2.14, 8.34, 14.52], [4.78, 0.77, 14.52], [4.68, 6.76, 14.54], [2.04, 2.35, 14.54], [3.12, 0.95, 15.64], [0.48, 8.16, 15.64], [3.12, 6.95, 15.64], [0.48, 2.15, 15.64], [4.2, 2.35, 16.74], [1.56, 6.76, 16.74], [1.45, 0.77, 16.76], [4.09, 8.34, 16.76], [2.42, 4.3, 16.93], [5.07, 4.81, 16.93], [3.89, 3.78, 17.42], [1.25, 5.33, 17.42], [1.45, 0.77, 18.39], [4.09, 8.33, 18.39], [2.91, 0.26, 18.88], [0.27, 8.85, 18.88], [3.9, 3.79, 19.06], [1.25, 5.31, 19.06], [1.14, 2.21, 19.07], [3.76, 6.91, 19.07], [4.85, 5.52, 20.13], [2.23, 3.61, 20.14], [4.88, 2.38, 20.16], [2.22, 6.72, 20.18], [0.65, 6.89, 21.26], [3.3, 2.16, 21.21], [3.22, 5.31, 21.3], [0.6, 3.73, 21.35], [4.1, 8.77, 21.46], [1.44, 0.26, 21.45], [0.3, 8.28, 21.99], [2.94, 0.73, 21.86], [3.27, 5.36, 22.92], [0.61, 3.83, 22.96], [4.79, 4.96, 23.42], [2.21, 4.12, 23.41], [0.17, 8.23, 23.61], [2.96, 0.83, 23.49], [2.77, 6.69, 23.62], [0.14, 2.52, 23.8], [3.54, 8.29, 24.23], [3.42, 2.51, 24.26], [5.17, 10.02, 7.26], [0.04, 15.67, 7.59], [0.85, 11.55, 7.59], [3.46, 15.67, 7.55], [3.38, 9.93, 7.74], [0.7, 17.43, 7.79], [4.05, 13.2, 7.88], [1.33, 14.11, 7.84], [0.3, 12.82, 8.32], [2.95, 14.36, 8.29], [3.31, 9.9, 9.32], [0.71, 17.51, 9.43], [4.83, 9.47, 9.88], [2.2, 17.92, 9.9], [0.36, 12.88, 9.96], [2.96, 14.41, 9.93], [2.93, 11.28, 10.08], [0.28, 16.04, 9.99], [1.37, 14.57, 11.13], [4.0, 12.66, 11.09], [1.35, 11.49, 11.09], [3.98, 15.77, 11.06], [2.46, 16.01, 12.21], [5.1, 11.31, 12.21], [4.99, 14.43, 12.22], [2.35, 12.89, 12.22], [0.68, 17.96, 12.39], [3.32, 9.36, 12.39], [2.15, 17.44, 12.89], [4.79, 9.88, 12.89], [4.99, 14.44, 13.86], [2.35, 12.89, 13.86], [1.17, 13.92, 14.35], [3.81, 13.41, 14.35], [2.14, 17.45, 14.52], [4.78, 9.88, 14.52], [4.68, 15.87, 14.54], [2.04, 11.46, 14.54], [3.12, 10.05, 15.64], [0.48, 17.27, 15.64], [3.12, 16.06, 15.64], [0.48, 11.26, 15.64], [4.2, 11.46, 16.74], [1.56, 15.87, 16.74], [1.45, 9.88, 16.76], [4.09, 17.45, 16.76], [2.42, 13.41, 16.93], [5.07, 13.92, 16.93], [3.89, 12.89, 17.42], [1.25, 14.44, 17.42], [1.45, 9.88, 18.39], [4.09, 17.44, 18.39], [2.91, 9.36, 18.88], [0.27, 17.96, 18.88], [3.9, 12.91, 19.06], [1.26, 14.43, 19.06], [1.14, 11.31, 19.06], [3.78, 16.01, 19.06], [4.88, 14.66, 20.16], [2.23, 12.74, 20.12], [4.89, 11.53, 20.17], [2.24, 15.83, 20.19], [0.68, 16.01, 21.25], [3.29, 11.27, 21.17], [3.24, 14.47, 21.34], [0.63, 12.86, 21.33], [4.1, 17.87, 21.45], [1.45, 9.33, 21.46], [0.31, 17.4, 22.01], [2.94, 9.86, 21.85], [3.3, 14.45, 22.97], [0.66, 12.89, 22.96], [4.83, 14.03, 23.42], [2.25, 13.21, 23.42], [0.24, 17.35, 23.6], [2.94, 9.96, 23.47], [2.85, 15.75, 23.76], [0.19, 11.56, 23.71], [3.72, 17.38, 24.24], [3.61, 11.56, 24.31], [0.44, 17.42, 35.69], [3.01, 15.87, 35.68], [3.02, 0.76, 35.68], [0.42, 2.24, 35.94], [3.92, 2.24, 33.37], [1.25, 15.86, 33.39], [1.25, 0.77, 33.39], [3.88, 17.42, 33.38], [0.42, 17.42, 31.02], [2.99, 15.91, 31.02], [3.0, 0.72, 31.02], [0.38, 2.24, 31.02], [3.89, 2.21, 28.76], [1.27, 15.91, 28.65], [1.28, 0.7, 28.65], [3.96, 17.36, 28.58], [0.52, 17.51, 26.1], [2.91, 15.84, 26.28], [3.13, 0.75, 26.4], [0.53, 2.27, 26.0], [0.44, 11.35, 35.69], [3.01, 9.8, 35.68], [3.02, 12.9, 35.68], [0.42, 14.39, 35.94], [3.92, 14.39, 33.37], [1.25, 9.78, 33.39], [1.25, 12.92, 33.39], [3.88, 11.35, 33.38], [0.42, 11.35, 31.02], [2.99, 9.84, 31.02], [3.0, 12.86, 31.02], [0.38, 14.39, 31.02], [3.83, 14.4, 28.7], [1.26, 9.84, 28.64], [1.21, 12.89, 28.67], [3.95, 11.36, 28.69], [0.49, 11.3, 26.19], [3.12, 9.84, 26.42], [2.97, 12.86, 26.44], [0.27, 14.42, 26.28], [0.44, 5.28, 35.69], [3.01, 3.73, 35.68], [3.02, 6.83, 35.68], [0.42, 8.32, 35.94], [3.92, 8.32, 33.37], [1.25, 3.71, 33.39], [1.25, 6.85, 33.39], [3.88, 5.28, 33.38], [0.42, 5.28, 31.02], [2.99, 3.76, 31.02], [3.0, 6.79, 31.02], [0.38, 8.31, 31.02], [3.89, 8.31, 28.7], [1.23, 3.73, 28.69], [1.26, 6.86, 28.68], [3.89, 5.31, 28.68], [0.44, 5.33, 26.37], [3.06, 3.73, 26.5], [3.06, 6.77, 26.37], [0.63, 8.3, 25.76]], "relaxed_positions_A": [[5.17, 0.92, 7.26], [0.04, 6.56, 7.59], [0.85, 2.44, 7.59], [3.46, 6.56, 7.55], [3.38, 0.82, 7.74], [0.7, 8.33, 7.79], [4.05, 4.09, 7.88], [1.33, 5.0, 7.84], [0.3, 3.71, 8.32], [2.95, 5.25, 8.29], [3.31, 0.79, 9.32], [0.71, 8.4, 9.43], [4.83, 0.36, 9.88], [2.2, 8.81, 9.9], [0.36, 3.78, 9.96], [2.96, 5.3, 9.93], [2.93, 2.17, 10.08], [0.28, 6.93, 9.99], [1.37, 5.46, 11.13], [4.0, 3.56, 11.09], [1.35, 2.39, 11.09], [3.98, 6.66, 11.06], [2.46, 6.9, 12.21], [5.1, 2.2, 12.21], [4.99, 5.33, 12.22], [2.35, 3.78, 12.22], [0.68, 8.85, 12.39], [3.32, 0.26, 12.39], [2.15, 8.33, 12.89], [4.79, 0.77, 12.89], [4.99, 5.33, 13.86], [2.35, 3.78, 13.86], [1.17, 4.81, 14.35], [3.81, 4.3, 14.35], [2.14, 8.34, 14.52], [4.78, 0.77, 14.52], [4.68, 6.76, 14.54], [2.04, 2.35, 14.54], [3.12, 0.95, 15.64], [0.48, 8.16, 15.64], [3.12, 6.95, 15.64], [0.48, 2.15, 15.64], [4.2, 2.35, 16.74], [1.56, 6.76, 16.74], [1.45, 0.77, 16.76], [4.09, 8.34, 16.76], [2.42, 4.3, 16.93], [5.07, 4.81, 16.93], [3.89, 3.78, 17.42], [1.25, 5.33, 17.42], [1.45, 0.77, 18.39], [4.09, 8.33, 18.39], [2.91, 0.26, 18.88], [0.27, 8.85, 18.88], [3.9, 3.78, 19.05], [1.25, 5.31, 19.06], [1.14, 2.21, 19.06], [3.76, 6.91, 19.06], [4.85, 5.52, 20.12], [2.22, 3.6, 20.15], [4.88, 2.39, 20.17], [2.21, 6.72, 20.18], [0.63, 6.88, 21.25], [3.3, 2.16, 21.21], [3.2, 5.28, 21.26], [0.58, 3.73, 21.34], [4.1, 8.78, 21.46], [1.42, 0.28, 21.45], [0.3, 8.28, 21.99], [2.92, 0.74, 21.87], [3.23, 5.37, 22.89], [0.58, 3.84, 22.95], [4.74, 4.95, 23.41], [2.17, 4.16, 23.42], [0.17, 8.22, 23.61], [2.93, 0.84, 23.49], [2.75, 6.74, 23.49], [0.14, 2.52, 23.8], [3.54, 8.27, 24.25], [3.43, 2.5, 24.27], [5.17, 10.02, 7.26], [0.04, 15.67, 7.59], [0.85, 11.55, 7.59], [3.46, 15.67, 7.55], [3.38, 9.93, 7.74], [0.7, 17.43, 7.79], [4.05, 13.2, 7.88], [1.33, 14.11, 7.84], [0.3, 12.82, 8.32], [2.95, 14.36, 8.29], [3.31, 9.9, 9.32], [0.71, 17.51, 9.43], [4.83, 9.47, 9.88], [2.2, 17.92, 9.9], [0.36, 12.88, 9.96], [2.96, 14.41, 9.93], [2.93, 11.28, 10.08], [0.28, 16.04, 9.99], [1.37, 14.57, 11.13], [4.0, 12.66, 11.09], [1.35, 11.49, 11.09], [3.98, 15.77, 11.06], [2.46, 16.01, 12.21], [5.1, 11.31, 12.21], [4.99, 14.43, 12.22], [2.35, 12.89, 12.22], [0.68, 17.96, 12.39], [3.32, 9.36, 12.39], [2.15, 17.44, 12.89], [4.79, 9.88, 12.89], [4.99, 14.44, 13.86], [2.35, 12.89, 13.86], [1.17, 13.92, 14.35], [3.81, 13.41, 14.35], [2.14, 17.45, 14.52], [4.78, 9.88, 14.52], [4.68, 15.87, 14.54], [2.04, 11.46, 14.54], [3.12, 10.05, 15.64], [0.48, 17.27, 15.64], [3.12, 16.06, 15.64], [0.48, 11.26, 15.64], [4.2, 11.46, 16.74], [1.56, 15.87, 16.74], [1.45, 9.88, 16.76], [4.09, 17.45, 16.76], [2.42, 13.41, 16.93], [5.07, 13.92, 16.93], [3.89, 12.89, 17.42], [1.25, 14.44, 17.42], [1.45, 9.88, 18.39], [4.09, 17.44, 18.39], [2.91, 9.36, 18.88], [0.27, 17.96, 18.88], [3.9, 12.91, 19.05], [1.25, 14.43, 19.06], [1.14, 11.31, 19.06], [3.77, 16.01, 19.06], [4.88, 14.66, 20.18], [2.23, 12.74, 20.14], [4.89, 11.54, 20.17], [2.24, 15.83, 20.2], [0.67, 16.03, 21.25], [3.29, 11.27, 21.18], [3.23, 14.46, 21.33], [0.61, 12.88, 21.32], [4.07, 17.86, 21.45], [1.45, 9.32, 21.46], [0.3, 17.41, 22.01], [2.94, 9.86, 21.86], [3.27, 14.45, 22.97], [0.63, 12.89, 22.95], [4.78, 14.0, 23.43], [2.19, 13.25, 23.42], [0.23, 17.38, 23.61], [2.93, 9.96, 23.49], [2.85, 15.78, 23.73], [0.19, 11.53, 23.67], [3.7, 17.39, 24.26], [3.67, 11.49, 24.38], [0.49, 17.41, 35.77], [3.06, 15.86, 35.76], [3.07, 0.75, 35.76], [0.47, 2.23, 36.02], [3.97, 2.23, 33.46], [1.3, 15.84, 33.47], [1.3, 0.76, 33.47], [3.93, 17.41, 33.46], [0.47, 17.41, 31.11], [3.04, 15.9, 31.11], [3.05, 0.71, 31.11], [0.43, 2.23, 31.11], [3.93, 2.2, 28.83], [1.3, 15.91, 28.69], [1.3, 0.72, 28.7], [3.97, 17.37, 28.67], [0.6, 17.49, 26.11], [2.99, 15.8, 26.31], [3.19, 0.72, 26.45], [0.59, 2.28, 25.99], [0.49, 11.34, 35.77], [3.06, 9.79, 35.76], [3.07, 12.89, 35.76], [0.47, 14.38, 36.02], [3.97, 14.38, 33.46], [1.3, 9.77, 33.47], [1.3, 12.91, 33.47], [3.93, 11.34, 33.46], [0.47, 11.34, 31.11], [3.04, 9.83, 31.11], [3.05, 12.85, 31.11], [0.43, 14.38, 31.11], [3.89, 14.39, 28.75], [1.3, 9.81, 28.67], [1.27, 12.86, 28.72], [3.98, 11.33, 28.76], [0.63, 11.25, 26.16], [3.23, 9.81, 26.47], [3.04, 12.86, 26.47], [0.35, 14.37, 26.32], [0.49, 5.27, 35.77], [3.06, 3.72, 35.76], [3.07, 6.82, 35.76], [0.47, 8.31, 36.02], [3.97, 8.31, 33.46], [1.3, 3.7, 33.47], [1.3, 6.84, 33.47], [3.93, 5.27, 33.46], [0.47, 5.27, 31.11], [3.04, 3.75, 31.11], [3.05, 6.78, 31.11], [0.43, 8.3, 31.11], [3.93, 8.32, 28.8], [1.29, 3.72, 28.75], [1.33, 6.84, 28.75], [3.95, 5.28, 28.74], [0.57, 5.33, 26.42], [3.14, 3.72, 26.51], [3.19, 6.82, 26.44], [0.69, 8.25, 25.73]], "largest_force_eV_per_A": 0.069}, "notes_on_the_results": {"warnings": ["ZnSiO₃'s bare levels, and so the dipole, are those of its partly filled plane, and may be far from a real surface's. So may the line-up, where the crystals hardly bond.", "Alone, the slab of ZnSiO₃ has rearranged, moving an atom of Zn by 2.8 Å. Its bare levels are that slab's, and the work is measured against it.", "The method joins the film to the table's slab again only where under 0.5 J/m² of work is left, so this joined cell is the search's own, and may not be the lowest. A lower one would have a higher work, and could have another line-up and dipole.", "The comparison with measurements had each search's own bare slabs and joined cell, so it doesn't test a work that is found this way."]}, "run_times": ["structure search with the learned potential PET-MAD and D3 (220 atoms): 1,318 s on 16 vCPUs (AMD EPYC).", "r²SCAN+rVV10 potentials and edges of a bulk crystal in our DFT code (20 atoms): 7 s on 16 vCPUs (AMD EPYC).", "HSE06 band edges of a bulk crystal in our DFT code (20 atoms): 13 s on 16 vCPUs (AMD EPYC).", "r²SCAN+rVV10 relaxation of a slab in our DFT code, 3 runs (60 to 220 atoms): 185 to 2,709 s each on 16 vCPUs (AMD EPYC, Intel Xeon).", "r²SCAN+rVV10 single point of a slab in our DFT code (220 atoms): 237 s on 60 vCPUs (Intel Xeon).", "r²SCAN+rVV10 single point of a slab in our DFT code, 2 runs (60 to 160 atoms): 108 to 235 s each on 16 vCPUs (Intel Xeon).", "r²SCAN+rVV10 single point of the table's slab in our DFT code (160 atoms): 132 s on 16 vCPUs (Intel Xeon).", "HSE06 band edges of ZnSiO₃, at listed points and over the zone, in our DFT code (20 atoms): 12 s on 16 vCPUs (AMD EPYC)."]}